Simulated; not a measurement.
{"material": "Pmmn Ag₃Sn(001) on Pmn2₁ AgCu₂PS₄(110)", "family": "metals on semiconductors and insulators", "design": {"substrate": "AgCu2PS4", "film": "Ag3Sn", "fit": 1}, "method": "One abrupt interface between two stoichiometric slabs in vacuum, at 0 K, with the film strained to the substrate. Indices are on the axes of each space group's standard setting. Each crystal was relaxed beforehand in r²SCAN+rVV10 in VASP. The learned potential PET-MAD ranked its faces and endings, and with D3 chose the arrangement, and but for magnetic metals and some other magnets set the film's thinning and inner displacements and each slab's far face, which DFT holds as they are. r²SCAN+rVV10 in our DFT code (PAW, 480 eV, dipole correction) relaxed up to 6 Å on each side of the interface, and the same atoms of each slab alone, for up to three pairs of endings. The values are those of the pair with the highest work of separation less the cost of its two cuts, which is the potential's less what the bare slabs gain in DFT. Band edges are those of the unstrained bulk crystals in HSE06, plus any spin–orbit shift from r²SCAN in VASP, lined up by the atoms' potentials in each slab's middle, and followed to the interface along any field there.", "check_against_measurements": {"summary": "The barriers were compared with published measurements on 249 pairs, whatever face was measured and with a pair's two barriers related by its measured gap, and were 0.45 eV off for electrons and 0.53 for holes (root mean square), with the largest misses on wide gaps. Their differences between two substrates under one metal beat predicting none, though for electrons only narrowly without the gaps of over 5 eV, but those between two metals on one substrate didn't: they were 0.44 eV off against 0.38, though 70% of those measured at 0.2 eV or more had the right sign. The works were compared with those of 62 pairs, mostly from liquid drops on ceramics or glass and then raised by 28% (the median by which the solid metals' calculated surface energies exceed their liquids' measured surface tensions), and were 0.76 J/m² too high on average, most of all on nitrides, SiC and diamond, and their differences were worse than predicting none (1.04 against 0.54 J/m²). The dipole is unchecked. Where two metals' barriers were calculated to differ by 0.65 eV or more, the measured difference was typically a third of that, so a ranking of metals is the calculation's, and may not hold in real contacts. The 25 electron barriers that were calculated at 0.6 eV or less, with 1.5 eV or more for holes, were 0.5 eV too low on average. About a fifth of the library was added after this comparison: most of its magnets, ordered alloys and semimetals, every crystal of over 24 atoms, and those with Pr, Nd or a noble gas. Eleven electron barriers with those metals, seven of them Cr's, were then 0.77 eV off, or 0.43 without Cr on BN, which was 2.2 eV too low. Three more were stopped unfinished.", "properties": {"electron barrier": {"bar": "missed, with an error in a change of substrate of 0.63 eV, against a bar of 0.40 and 1.31 for predicting no change", "least_change_taken_as_resolved": "0.65 eV"}, "hole barrier": {"bar": "missed, with an error in a change of substrate of 0.80 eV, against a bar of 0.40 and 1.71 for predicting no change", "least_change_taken_as_resolved": "0.8 eV"}}, "failed": {"a barrier's change between two metals on one substrate": "an error of 0.44 eV, against a bar of 0.40 and 0.38 for predicting no change", "work of separation": "an error in a change of 1.04 J/m², against a bar of 0.45 and 0.54 for predicting no change"}}, "known_limit": "Against measurements of liquid metals on crystals with a gap, this method's works of separation did worse than predicting no change. They are those of ideal, clean faces, and can be many times the measured ones, above all on diamond, SiC and nitrides.", "warnings": ["Nothing tests how far the two crystals would react in time, or whether this interface could be grown. Other faces, endings or oxygen contents can give very different values."], "substrate": {"formula": "AgCu2PS4", "space_group": "Pmn2_1", "lattice_lengths_A": [7.581, 6.244, 6.148], "face": "(110)", "cells_in_the_ending": 1, "outer_planes_before_relaxing": "AgS, CuS at 0.4 Å, CuS at 1.2 Å, PS at 1.7 Å", "on_the_relaxed_bare_face": "each element's outermost atom lies at a depth of 0.0 Å for S, 0.5 Å for Ag, 1.0 Å for Cu and 1.6 Å for P", "hse06_gap_eV": 2.49, "r2scan_rvv10_gap_without_spin_orbit_coupling_eV": 1.58, "spin_orbit_coupling_included": true, "bare_ionisation_energy_eV": 5.73, "bare_electron_affinity_eV": 3.24}, "film": {"formula": "Ag3Sn", "space_group": "Pmmn", "lattice_lengths_A": [4.764, 6.022, 5.165], "face": "(001)", "cells_in_the_ending": 1, "outer_planes_before_relaxing": "AgSn, Ag₂ at 0.9 Å, Ag₂ at 2.6 Å", "on_the_relaxed_bare_face": "each element's outermost atom lies at a depth of 0.0 Å for Sn and 0.2 Å for Ag", "note": "The lattice lengths are the unstrained crystal's, and the bare levels the strained film's.", "bare_work_function_eV": 4.4}, "fit": "2 cells of Ag₃Sn(001) on 1 of AgCu₂PS₄(110), with [010] along [001], in 60.4 Å² and 112 atoms; the film is strained by +3.1% and +2.1% in the plane and −2.9% along its normal", "values": {"electron_barrier_eV": 1.41, "hole_barrier_eV": 1.09, "work_of_separation_J_per_m2": 0.62, "shortest_distance_across_A": 2.69, "interface_dipole_eV": -0.24}, "standard_errors": {}, "definitions": {"electron_barrier_eV": "The substrate's conduction edge less the Fermi level.", "hole_barrier_eV": "The Fermi level less the substrate's valence edge.", "work_of_separation_J_per_m2": "The energy to part the interface into two relaxed slabs, with the film still strained.", "shortest_distance_across_A": "The shortest distance between an atom of the substrate and one of the film.", "interface_dipole_eV": "How far joining raises the film's levels against the substrate's, from where a common vacuum level puts them."}, "search": ["the learned potential PET-MAD, with D3's dispersion, relaxed 32 placings, and has a work of separation of 0.69 J/m² for this one", "AgCu₂PS₄ ends, before relaxing and in one cell of its face, in AgS, CuS at 0.4 Å, CuS at 1.2 Å, PS at 1.7 Å", "Ag₃Sn ends, before relaxing and in one cell of its face, in AgSn, Ag₂ at 0.9 Å, Ag₂ at 2.6 Å"], "other_endings": [], "bonding": "shortest distance across 2.69 Å (Ag–S, the film's atom first); contacts within 1.17 times their covalent radii and 0.7 Å of both atoms' shortest: Ag–S 1.7 per nm² at 2.69 Å, Sn–Cu 1.7 per nm² at 2.77 Å, Ag–Ag 6.6 per nm² at 2.80–2.98 Å", "structure": {"cell_A": [[6.148, 0.0, 0.0], [0.0, 9.822, 0.0], [0.0, 0.0, 48.0]], "symbols": "Ag S Cu S Cu S P S S P S Cu S Cu S Ag Ag S Cu S Cu S P S S P S Cu S Cu S Ag Ag S Cu S Cu S P S S P S Cu S Cu S Ag Ag S Cu S Cu S P S S P S Cu S Cu S Ag Sn Ag Ag Ag Ag Ag Ag Sn Sn Ag Ag Ag Ag Ag Ag Sn Sn Ag Ag Ag Ag Ag Ag Sn Sn Ag Ag Ag Ag Ag Ag Sn Sn Ag Ag Ag Ag Ag Ag Sn Sn Ag Ag Ag Ag Ag Ag Sn", "substrate_atoms": 64, "positions_from_the_learned_potential_A": [[0.35, 7.02, 7.73], [2.65, 6.42, 7.17], [3.12, 8.34, 8.19], [5.19, 9.1, 7.69], [0.28, 3.31, 9.13], [2.35, 3.35, 8.37], [3.1, 5.21, 8.77], [5.19, 5.13, 8.83], [1.94, 0.06, 9.21], [6.03, 9.67, 9.47], [5.21, 1.68, 9.93], [2.92, 1.93, 10.05], [2.34, 5.95, 10.58], [0.05, 6.17, 10.6], [5.6, 8.35, 11.02], [3.07, 8.39, 11.04], [0.03, 2.7, 12.06], [2.51, 2.64, 12.13], [3.1, 4.79, 12.42], [5.36, 5.07, 12.46], [0.03, 9.17, 13.06], [2.29, 9.27, 13.32], [3.05, 1.34, 13.66], [5.11, 1.21, 13.82], [2.03, 5.89, 14.1], [6.12, 5.76, 14.26], [5.36, 7.65, 14.59], [3.1, 7.75, 14.85], [2.29, 2.03, 15.45], [0.03, 2.31, 15.49], [5.58, 4.49, 15.8], [3.09, 4.42, 15.88], [0.01, 8.53, 16.85], [2.51, 8.46, 16.93], [3.1, 0.82, 17.24], [5.36, 1.1, 17.28], [0.03, 5.2, 17.88], [2.29, 5.3, 18.14], [3.05, 7.19, 18.48], [5.11, 7.06, 18.64], [2.03, 1.92, 18.91], [6.12, 1.79, 19.08], [5.36, 3.68, 19.41], [3.1, 3.78, 19.67], [2.29, 7.89, 20.27], [0.04, 8.16, 20.28], [5.58, 0.49, 20.61], [3.09, 0.45, 20.72], [0.01, 4.5, 21.75], [2.53, 4.54, 21.73], [3.1, 6.74, 22.08], [5.38, 6.96, 22.04], [6.07, 1.2, 22.68], [2.18, 1.4, 22.92], [3.02, 3.27, 23.3], [5.06, 3.03, 23.54], [2.06, 7.64, 23.89], [6.09, 7.65, 23.85], [5.39, 9.54, 24.29], [3.24, 9.5, 23.8], [2.2, 3.95, 25.06], [0.02, 4.4, 24.86], [5.46, 6.43, 25.37], [2.88, 6.38, 25.96], [2.8, 6.37, 40.83], [5.88, 6.36, 40.6], [4.3, 3.91, 40.02], [1.31, 3.91, 40.02], [4.3, 6.36, 38.27], [1.31, 6.36, 38.27], [2.81, 3.9, 37.52], [5.88, 3.9, 37.52], [2.81, 6.36, 35.77], [5.88, 6.36, 35.77], [4.34, 3.9, 34.96], [1.28, 3.9, 34.96], [4.35, 6.36, 33.3], [1.27, 6.36, 33.3], [2.81, 3.9, 32.49], [5.88, 3.9, 32.49], [2.8, 6.37, 30.77], [5.9, 6.36, 30.74], [4.36, 3.9, 30.01], [1.26, 3.91, 29.97], [4.36, 6.39, 28.33], [1.23, 6.36, 28.26], [2.88, 3.93, 27.6], [5.87, 3.79, 27.51], [2.8, 1.46, 40.83], [5.88, 1.45, 40.6], [4.3, 8.82, 40.02], [1.31, 8.82, 40.02], [4.3, 1.45, 38.27], [1.31, 1.45, 38.27], [2.81, 8.81, 37.52], [5.88, 8.81, 37.52], [2.81, 1.45, 35.77], [5.88, 1.45, 35.77], [4.34, 8.82, 34.96], [1.28, 8.81, 34.96], [4.35, 1.45, 33.3], [1.27, 1.45, 33.3], [2.81, 8.81, 32.49], [5.88, 8.81, 32.49], [2.81, 1.44, 30.75], [5.88, 1.44, 30.73], [4.37, 8.82, 29.98], [1.26, 8.81, 30.01], [4.33, 1.42, 28.23], [1.3, 1.46, 28.24], [2.78, 8.79, 27.54], [5.9, 8.95, 27.44]], "relaxed_positions_A": [[0.35, 7.02, 7.73], [2.65, 6.42, 7.17], [3.12, 8.34, 8.19], [5.19, 9.1, 7.69], [0.28, 3.31, 9.13], [2.35, 3.35, 8.37], [3.1, 5.21, 8.77], [5.19, 5.13, 8.83], [1.94, 0.06, 9.21], [6.03, 9.67, 9.47], [5.21, 1.68, 9.93], [2.92, 1.93, 10.05], [2.34, 5.95, 10.58], [0.05, 6.17, 10.6], [5.6, 8.35, 11.02], [3.07, 8.39, 11.04], [0.03, 2.7, 12.06], [2.51, 2.64, 12.13], [3.1, 4.79, 12.42], [5.36, 5.07, 12.46], [0.03, 9.17, 13.06], [2.29, 9.27, 13.32], [3.05, 1.34, 13.66], [5.11, 1.21, 13.82], [2.03, 5.89, 14.1], [6.12, 5.76, 14.26], [5.36, 7.65, 14.59], [3.1, 7.75, 14.85], [2.29, 2.03, 15.45], [0.03, 2.31, 15.49], [5.58, 4.49, 15.8], [3.09, 4.42, 15.88], [0.01, 8.53, 16.85], [2.51, 8.46, 16.93], [3.1, 0.82, 17.24], [5.36, 1.1, 17.28], [0.03, 5.2, 17.88], [2.29, 5.3, 18.14], [3.05, 7.19, 18.48], [5.11, 7.06, 18.64], [2.03, 1.92, 18.91], [6.12, 1.79, 19.08], [5.36, 3.68, 19.41], [3.1, 3.78, 19.67], [2.29, 7.89, 20.27], [0.05, 8.18, 20.28], [5.57, 0.5, 20.61], [3.07, 0.45, 20.72], [0.0, 4.47, 21.75], [2.52, 4.53, 21.73], [3.11, 6.73, 22.08], [5.38, 6.92, 22.01], [6.09, 1.22, 22.68], [2.19, 1.37, 22.92], [3.0, 3.26, 23.31], [5.05, 3.03, 23.55], [2.04, 7.6, 23.88], [6.07, 7.62, 23.83], [5.38, 9.52, 24.24], [3.22, 9.46, 23.79], [2.22, 3.95, 25.07], [0.03, 4.38, 24.9], [5.43, 6.43, 25.36], [2.85, 6.43, 26.03], [2.81, 6.37, 40.91], [5.89, 6.36, 40.67], [4.31, 3.91, 40.1], [1.32, 3.91, 40.1], [4.31, 6.36, 38.34], [1.32, 6.36, 38.34], [2.82, 3.9, 37.6], [5.89, 3.9, 37.59], [2.82, 6.36, 35.84], [5.89, 6.36, 35.85], [4.35, 3.91, 35.04], [1.29, 3.9, 35.04], [4.36, 6.36, 33.37], [1.28, 6.36, 33.37], [2.82, 3.9, 32.56], [5.89, 3.9, 32.57], [2.81, 6.36, 30.82], [5.9, 6.37, 30.8], [4.37, 3.92, 30.08], [1.26, 3.93, 30.03], [4.38, 6.37, 28.38], [1.23, 6.36, 28.32], [2.88, 3.94, 27.68], [5.87, 3.77, 27.59], [2.81, 1.46, 40.91], [5.89, 1.45, 40.67], [4.31, 8.82, 40.1], [1.32, 8.82, 40.1], [4.31, 1.45, 38.34], [1.32, 1.45, 38.34], [2.82, 8.81, 37.6], [5.89, 8.81, 37.59], [2.82, 1.45, 35.84], [5.89, 1.45, 35.85], [4.35, 8.82, 35.04], [1.29, 8.81, 35.04], [4.36, 1.45, 33.37], [1.28, 1.45, 33.37], [2.82, 8.81, 32.56], [5.89, 8.81, 32.57], [2.82, 1.44, 30.76], [5.9, 1.44, 30.8], [4.38, 8.8, 30.05], [1.27, 8.8, 30.07], [4.35, 1.44, 28.29], [1.29, 1.46, 28.3], [2.8, 8.79, 27.65], [5.91, 8.96, 27.57]], "largest_force_eV_per_A": 0.014}, "run_times": ["structure search with the learned potential PET-MAD and D3 (112 atoms): 180 s on 16 vCPUs (Intel Xeon).", "r²SCAN+rVV10 potentials and edges of a bulk crystal in our DFT code (16 atoms): 9 s on 16 vCPUs (AMD EPYC).", "HSE06 band edges of a bulk crystal in our DFT code (16 atoms): 15 s on 16 vCPUs (AMD EPYC).", "r²SCAN+rVV10 relaxation of a slab in our DFT code, 3 runs (48 to 112 atoms): 87 to 723 s each on 16 vCPUs (Intel Xeon).", "r²SCAN+rVV10 single point of a slab in our DFT code, 3 runs (48 to 112 atoms): 139 to 349 s each on 16 vCPUs (Intel Xeon)."]}